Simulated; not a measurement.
{"series": "Thermal ALD from Mo(N(CH3)2)4 and NH3 and then H2", "what_changes": "the film or its face", "about": "These values are gathered from the members' own records, and the series may have further members that aren't given here. A pair of members is compared in the methods that have both. The methods disagree on it if two put it in opposite orders, each by more than any stated margin, and it's otherwise too close to tell if one is within that margin. Signs are counted likewise. A percentage is null where the mean size is within the margin. Agreement between methods doesn't show that they're right.", "quantities": [{"quantity": "the lowest temperature at which one dose of the precursor by itself leaves a C atom a nm² in broken ligands, in K", "methods_and_checks": ["Our own mean-field simulations of thermal ALD on one face of the film, every 25 °C from 50 to 650 °C, with rate constants from plane-wave DFT: rev-vdW-DF2's structures and vibrations, and each functional's single points. Doses are 10 Pa of the precursor for 2 s and 100 Pa of each co-reactant for 10 s. optB88-vdW is close kin to rev-vdW-DF2, and RPBE has no dispersion, which can give a molecule a false barrier to landing. The model has only the film's own surface and buries free carbon only where a quantity says so, so it can miss the decomposition that ends a real window. It assumes that by-products never return, so that an uphill cycle can run, that a dose of Si or B limits itself, and that just one layer of a compound film can react in a cycle, and mixes freely. It also assumes that H and a co-reactant's own species don't crowd the precursor's, though in DFT's layers they do. Many windows rest on that, so a note gives rev-vdW-DF2's value with shared crowding where it differs. Each cycle has its own list of steps, whose choice can change a carbon-bearing precursor's growth hundreds of times, and decide whether there is any. A full layer can jam, since a step's products need their whole size in it, which can give a false lack of growth. Growth can be very sensitive to those sizes: making one residue 7% smaller cut one cycle's a hundredfold, and giving fragments that differ only in H their own sizes, in place of one, moved some onsets by over 200 K, in several functionals alike. Growth counts as the film's where it's near its composition, the precursor doesn't go on depositing with its residues, and no one foreign solid stays favoured, with over one atom a nm² of its foreign elements on the face, through all the doses (in unlimited growth, the precursor's) of the last cycle, or of most of the last ones where they swing. One usually is after some dose, so a real film may be impure. Growth doesn't count as self-limited where a longer dose of the precursor, or of a co-reactant with Al or Zn, was found to raise the deposit steeply, to several layers. All four functionals put every checked deposition from a halide, a carbonyl or RuO4 too far uphill, by about half of its enthalpy's mean size, so a lack of growth, or etching, may be false even where they agree. This model missed our pass mark against published processes (70% of each outcome right, and temperatures within 50 K, better than guessing their median and 75% in order). So did an earlier version, whose cases guided its changes. It ran at its own doses, on flat faces, and is fitted to no case, but wasn't built blind to any. Growth counted, self-limited or not, at any temperature that the paper tried, unless one foreign solid stayed favoured. The figures are rev-vdW-DF2's. Its new cases are too few for a pass. Of 6 processes that grew the metal, it grew it in 3, but all of those are just old cases with one more dose. In 6 that grew an oxide or a nitride, it grew no metal, but nothing else either. For 7 precursors, its temperatures of decomposition were a mean 219 K from the published ones (42% of the absolute temperature; +162 K with its sign), or 120 K (23%; +40 K) if their carbon can become graphite, against 85 K for guessing their median. Many of the published ones are only upper bounds, and one is disputed. On the old cases, which are no test of the changes, it grew the metal in 19 of the 24 that did (RPBE in 4, and rev-vdW-DF2 in 2 if every adsorbate crowds every other), and wrongly in 3 of the 11 that didn't. It was off by 78 K (16%; +58 K) in 18 lowest reported temperatures of growth, against 47 K for guessing, and by 267 K (50%; +255 K) in 8 of decomposition, or 126 K (24%; +37 K) with graphite, against 86 K. Temperatures outside 50 to 650 °C count as those ends, and without graphite 9 of the 15 precursors didn't decompose below 650 °C. Most of the processes that grew the metal burn the ligands of Ru, Rh or Ir, and none confirms the model's growth from a chloride, or of a silicide or an aluminide. The model also missed our pass mark on published processes for Co, Cu, Ni, Pt, W and four nitrides, with no silicide or aluminide among them. They were listed beforehand, but the model was then changed after runs on closely related cycles, and a few weren't calculated. In rev-vdW-DF2 it grew the metal in 13 of 15 that did (7 if every adsorbate crowds every other, and 4 in RPBE), though two of those were only a Cu precursor's own decomposition. The count stayed at 13 until more of nitrogen's steps were added, which made it 14, but that came after these results had been seen, so the gain is no test. It grew the metal in just 2 of 12 more that had been set aside as poorer tests. It grew a conducting nitride in 2 of 10 that did, and only from 450 °C. Of 28 that gave an oxide, another nitride or nothing, it wrongly grew the conductor in 11 (4 with that crowding), and nothing in 14. With O₂ or O₃ as the only co-reactant, all 12 processes of Co, Cu, Ni and W really gave oxides, but it gave the metal in 7. It was off by a mean 122 K (23% of the absolute temperature; +89 K with its sign) in 11 lowest reported temperatures of growth, most of all on the nitrides, against 79 K for guessing their median. In 11 temperatures of decomposition, many only bounds and none on Cu or Ni, it was off by 264 K (51%; +264 K), or 135 K (26%; +84 K) with graphite, against 66 K. Those figures count as 650 °C the 2 that didn't grow below that, and the 7 that didn't decompose (1 with graphite)."], "members": [{"member": "Mo(110)", "note": "Perhaps lower in rev-vdW-DF2, r²SCAN+rVV10, optB88-vdW and RPBE. The precursor's carbon has no sink in the model's main runs, so any that stays shuts the face, and limits the growth by assumption. A lack of deposition by the precursor alone, or a window's upper end, is therefore no sign that it's stable. In the other limit, if its carbon can also become graphite with no barrier, which may be too easy, the precursor alone first goes on depositing at 525 °C in rev-vdW-DF2. Only bare C atoms and chains become graphite, so any other fragments can jam the face, and delay that by over 100 K. Near or below the simulated amounts of CN*, DFT's layers rebuild the face or react, so their saturation is unsure, and a real face may go on reacting.", "rev-vdW-DF2": 323.0, "r²SCAN+rVV10": 323.0, "optB88-vdW": 323.0, "RPBE": 323.0}, {"member": "β-Mo₂N(001)", "note": "Perhaps lower in rev-vdW-DF2, r²SCAN+rVV10, optB88-vdW and RPBE. On a nitride the model has only some of the states through which a real cycle may run, and the metal has to lose its halogens and organic ligands before it joins the film. That can decide the outcome, so a lack of growth may be false. The precursor's carbon has no sink in the model's main runs, so any that stays shuts the face, and limits the growth by assumption. A lack of deposition by the precursor alone, or a window's upper end, is therefore no sign that it's stable. In the other limit, if its carbon can also become graphite with no barrier, which may be too easy, the precursor alone first goes on depositing at 300 °C in rev-vdW-DF2. Only bare C atoms and chains become graphite, so any other fragments can jam the face, and delay that by over 100 K. Near or below the simulated amounts of C* and N*, DFT's layers rebuild the face or react, so their saturation is unsure, and a real face may go on reacting.", "rev-vdW-DF2": 323.0, "r²SCAN+rVV10": 323.0, "optB88-vdW": 323.0, "RPBE": 323.0}], "agreement": {"margin": 25.0, "all methods but RPBE": {"on_each_member's_sign": {"agree": 2, "disagree": 0}, "on_each_pair's_order": {"agree": 0, "disagree": 0, "too_close_to_tell": 1}}, "all methods": {"on_each_member's_sign": {"agree": 2, "disagree": 0}, "on_each_pair's_order": {"agree": 0, "disagree": 0, "too_close_to_tell": 1}}, "r²SCAN+rVV10 against rev-vdW-DF2": {"on_each_member's_sign": {"agree": 2, "disagree": 0}, "on_each_pair's_order": {"agree": 0, "disagree": 0, "too_close_to_tell": 1}, "mean_difference": 0.0, "mean_absolute_difference_as_percent_of_the_mean_size": 0.0, "mean_absolute_difference_in_changes_between_members_as_percent_of_their_mean_size": null}, "optB88-vdW against rev-vdW-DF2": {"on_each_member's_sign": {"agree": 2, "disagree": 0}, "on_each_pair's_order": {"agree": 0, "disagree": 0, "too_close_to_tell": 1}, "mean_difference": 0.0, "mean_absolute_difference_as_percent_of_the_mean_size": 0.0, "mean_absolute_difference_in_changes_between_members_as_percent_of_their_mean_size": null}, "RPBE against rev-vdW-DF2": {"on_each_member's_sign": {"agree": 2, "disagree": 0}, "on_each_pair's_order": {"agree": 0, "disagree": 0, "too_close_to_tell": 1}, "mean_difference": 0.0, "mean_absolute_difference_as_percent_of_the_mean_size": 0.0, "mean_absolute_difference_in_changes_between_members_as_percent_of_their_mean_size": null}}}, {"quantity": "the lowest temperature at which the precursor by itself goes on depositing if its carbon can also become graphite with no barrier, in K", "methods_and_checks": ["Our own mean-field simulations of thermal ALD on one face of the film, every 25 °C from 50 to 650 °C, with rate constants from plane-wave DFT: rev-vdW-DF2's structures and vibrations, and each functional's single points. Doses are 10 Pa of the precursor for 2 s and 100 Pa of each co-reactant for 10 s. optB88-vdW is close kin to rev-vdW-DF2, and RPBE has no dispersion, which can give a molecule a false barrier to landing. The model has only the film's own surface and buries free carbon only where a quantity says so, so it can miss the decomposition that ends a real window. It assumes that by-products never return, so that an uphill cycle can run, that a dose of Si or B limits itself, and that just one layer of a compound film can react in a cycle, and mixes freely. It also assumes that H and a co-reactant's own species don't crowd the precursor's, though in DFT's layers they do. Many windows rest on that, so a note gives rev-vdW-DF2's value with shared crowding where it differs. Each cycle has its own list of steps, whose choice can change a carbon-bearing precursor's growth hundreds of times, and decide whether there is any. A full layer can jam, since a step's products need their whole size in it, which can give a false lack of growth. Growth can be very sensitive to those sizes: making one residue 7% smaller cut one cycle's a hundredfold, and giving fragments that differ only in H their own sizes, in place of one, moved some onsets by over 200 K, in several functionals alike. Growth counts as the film's where it's near its composition, the precursor doesn't go on depositing with its residues, and no one foreign solid stays favoured, with over one atom a nm² of its foreign elements on the face, through all the doses (in unlimited growth, the precursor's) of the last cycle, or of most of the last ones where they swing. One usually is after some dose, so a real film may be impure. Growth doesn't count as self-limited where a longer dose of the precursor, or of a co-reactant with Al or Zn, was found to raise the deposit steeply, to several layers. All four functionals put every checked deposition from a halide, a carbonyl or RuO4 too far uphill, by about half of its enthalpy's mean size, so a lack of growth, or etching, may be false even where they agree. This model missed our pass mark against published processes (70% of each outcome right, and temperatures within 50 K, better than guessing their median and 75% in order). So did an earlier version, whose cases guided its changes. It ran at its own doses, on flat faces, and is fitted to no case, but wasn't built blind to any. Growth counted, self-limited or not, at any temperature that the paper tried, unless one foreign solid stayed favoured. The figures are rev-vdW-DF2's. Its new cases are too few for a pass. Of 6 processes that grew the metal, it grew it in 3, but all of those are just old cases with one more dose. In 6 that grew an oxide or a nitride, it grew no metal, but nothing else either. For 7 precursors, its temperatures of decomposition were a mean 219 K from the published ones (42% of the absolute temperature; +162 K with its sign), or 120 K (23%; +40 K) if their carbon can become graphite, against 85 K for guessing their median. Many of the published ones are only upper bounds, and one is disputed. On the old cases, which are no test of the changes, it grew the metal in 19 of the 24 that did (RPBE in 4, and rev-vdW-DF2 in 2 if every adsorbate crowds every other), and wrongly in 3 of the 11 that didn't. It was off by 78 K (16%; +58 K) in 18 lowest reported temperatures of growth, against 47 K for guessing, and by 267 K (50%; +255 K) in 8 of decomposition, or 126 K (24%; +37 K) with graphite, against 86 K. Temperatures outside 50 to 650 °C count as those ends, and without graphite 9 of the 15 precursors didn't decompose below 650 °C. Most of the processes that grew the metal burn the ligands of Ru, Rh or Ir, and none confirms the model's growth from a chloride, or of a silicide or an aluminide. The model also missed our pass mark on published processes for Co, Cu, Ni, Pt, W and four nitrides, with no silicide or aluminide among them. They were listed beforehand, but the model was then changed after runs on closely related cycles, and a few weren't calculated. In rev-vdW-DF2 it grew the metal in 13 of 15 that did (7 if every adsorbate crowds every other, and 4 in RPBE), though two of those were only a Cu precursor's own decomposition. The count stayed at 13 until more of nitrogen's steps were added, which made it 14, but that came after these results had been seen, so the gain is no test. It grew the metal in just 2 of 12 more that had been set aside as poorer tests. It grew a conducting nitride in 2 of 10 that did, and only from 450 °C. Of 28 that gave an oxide, another nitride or nothing, it wrongly grew the conductor in 11 (4 with that crowding), and nothing in 14. With O₂ or O₃ as the only co-reactant, all 12 processes of Co, Cu, Ni and W really gave oxides, but it gave the metal in 7. It was off by a mean 122 K (23% of the absolute temperature; +89 K with its sign) in 11 lowest reported temperatures of growth, most of all on the nitrides, against 79 K for guessing their median. In 11 temperatures of decomposition, many only bounds and none on Cu or Ni, it was off by 264 K (51%; +264 K), or 135 K (26%; +84 K) with graphite, against 66 K. Those figures count as 650 °C the 2 that didn't grow below that, and the 7 that didn't decompose (1 with graphite)."], "members": [{"member": "Mo(110)", "note": "No temperature can be given in RPBE. The precursor's carbon has no sink in the model's main runs, so any that stays shuts the face, and limits the growth by assumption. A lack of deposition by the precursor alone, or a window's upper end, is therefore no sign that it's stable. In the other limit, if its carbon can also become graphite with no barrier, which may be too easy, the precursor alone first goes on depositing at 525 °C in rev-vdW-DF2. Only bare C atoms and chains become graphite, so any other fragments can jam the face, and delay that by over 100 K. Near or below the simulated amounts of CN*, DFT's layers rebuild the face or react, so their saturation is unsure, and a real face may go on reacting.", "rev-vdW-DF2": 798.0, "r²SCAN+rVV10": 848.0, "optB88-vdW": 798.0}, {"member": "β-Mo₂N(001)", "note": "No temperature can be given in RPBE. With shared crowding, 448 K. On a nitride the model has only some of the states through which a real cycle may run, and the metal has to lose its halogens and organic ligands before it joins the film. That can decide the outcome, so a lack of growth may be false. The precursor's carbon has no sink in the model's main runs, so any that stays shuts the face, and limits the growth by assumption. A lack of deposition by the precursor alone, or a window's upper end, is therefore no sign that it's stable. In the other limit, if its carbon can also become graphite with no barrier, which may be too easy, the precursor alone first goes on depositing at 300 °C in rev-vdW-DF2. Only bare C atoms and chains become graphite, so any other fragments can jam the face, and delay that by over 100 K. Near or below the simulated amounts of C* and N*, DFT's layers rebuild the face or react, so their saturation is unsure, and a real face may go on reacting.", "rev-vdW-DF2": 573.0, "r²SCAN+rVV10": 548.0, "optB88-vdW": 548.0}], "agreement": {"margin": 25.0, "all methods": {"on_each_member's_sign": {"agree": 2, "disagree": 0}, "on_each_pair's_order": {"agree": 1, "disagree": 0}}, "r²SCAN+rVV10 against rev-vdW-DF2": {"on_each_member's_sign": {"agree": 2, "disagree": 0}, "on_each_pair's_order": {"agree": 1, "disagree": 0}, "mean_difference": 12.5, "mean_absolute_difference_as_percent_of_the_mean_size": 5.5, "mean_absolute_difference_in_changes_between_members_as_percent_of_their_mean_size": 33.3}, "optB88-vdW against rev-vdW-DF2": {"on_each_member's_sign": {"agree": 2, "disagree": 0}, "on_each_pair's_order": {"agree": 1, "disagree": 0}, "mean_difference": -12.5, "mean_absolute_difference_as_percent_of_the_mean_size": 1.8, "mean_absolute_difference_in_changes_between_members_as_percent_of_their_mean_size": 11.1}}}, {"quantity": "the width of the film's window of self-limited growth up to 400 °C, in K (25 for each temperature in it)", "methods_and_checks": ["Our own mean-field simulations of thermal ALD on one face of the film, every 25 °C from 50 to 650 °C, with rate constants from plane-wave DFT: rev-vdW-DF2's structures and vibrations, and each functional's single points. Doses are 10 Pa of the precursor for 2 s and 100 Pa of each co-reactant for 10 s. optB88-vdW is close kin to rev-vdW-DF2, and RPBE has no dispersion, which can give a molecule a false barrier to landing. The model has only the film's own surface and buries free carbon only where a quantity says so, so it can miss the decomposition that ends a real window. It assumes that by-products never return, so that an uphill cycle can run, that a dose of Si or B limits itself, and that just one layer of a compound film can react in a cycle, and mixes freely. It also assumes that H and a co-reactant's own species don't crowd the precursor's, though in DFT's layers they do. Many windows rest on that, so a note gives rev-vdW-DF2's value with shared crowding where it differs. Each cycle has its own list of steps, whose choice can change a carbon-bearing precursor's growth hundreds of times, and decide whether there is any. A full layer can jam, since a step's products need their whole size in it, which can give a false lack of growth. Growth can be very sensitive to those sizes: making one residue 7% smaller cut one cycle's a hundredfold, and giving fragments that differ only in H their own sizes, in place of one, moved some onsets by over 200 K, in several functionals alike. Growth counts as the film's where it's near its composition, the precursor doesn't go on depositing with its residues, and no one foreign solid stays favoured, with over one atom a nm² of its foreign elements on the face, through all the doses (in unlimited growth, the precursor's) of the last cycle, or of most of the last ones where they swing. One usually is after some dose, so a real film may be impure. Growth doesn't count as self-limited where a longer dose of the precursor, or of a co-reactant with Al or Zn, was found to raise the deposit steeply, to several layers. All four functionals put every checked deposition from a halide, a carbonyl or RuO4 too far uphill, by about half of its enthalpy's mean size, so a lack of growth, or etching, may be false even where they agree. This model missed our pass mark against published processes (70% of each outcome right, and temperatures within 50 K, better than guessing their median and 75% in order). So did an earlier version, whose cases guided its changes. It ran at its own doses, on flat faces, and is fitted to no case, but wasn't built blind to any. Growth counted, self-limited or not, at any temperature that the paper tried, unless one foreign solid stayed favoured. The figures are rev-vdW-DF2's. Its new cases are too few for a pass. Of 6 processes that grew the metal, it grew it in 3, but all of those are just old cases with one more dose. In 6 that grew an oxide or a nitride, it grew no metal, but nothing else either. For 7 precursors, its temperatures of decomposition were a mean 219 K from the published ones (42% of the absolute temperature; +162 K with its sign), or 120 K (23%; +40 K) if their carbon can become graphite, against 85 K for guessing their median. Many of the published ones are only upper bounds, and one is disputed. On the old cases, which are no test of the changes, it grew the metal in 19 of the 24 that did (RPBE in 4, and rev-vdW-DF2 in 2 if every adsorbate crowds every other), and wrongly in 3 of the 11 that didn't. It was off by 78 K (16%; +58 K) in 18 lowest reported temperatures of growth, against 47 K for guessing, and by 267 K (50%; +255 K) in 8 of decomposition, or 126 K (24%; +37 K) with graphite, against 86 K. Temperatures outside 50 to 650 °C count as those ends, and without graphite 9 of the 15 precursors didn't decompose below 650 °C. Most of the processes that grew the metal burn the ligands of Ru, Rh or Ir, and none confirms the model's growth from a chloride, or of a silicide or an aluminide. The model also missed our pass mark on published processes for Co, Cu, Ni, Pt, W and four nitrides, with no silicide or aluminide among them. They were listed beforehand, but the model was then changed after runs on closely related cycles, and a few weren't calculated. In rev-vdW-DF2 it grew the metal in 13 of 15 that did (7 if every adsorbate crowds every other, and 4 in RPBE), though two of those were only a Cu precursor's own decomposition. The count stayed at 13 until more of nitrogen's steps were added, which made it 14, but that came after these results had been seen, so the gain is no test. It grew the metal in just 2 of 12 more that had been set aside as poorer tests. It grew a conducting nitride in 2 of 10 that did, and only from 450 °C. Of 28 that gave an oxide, another nitride or nothing, it wrongly grew the conductor in 11 (4 with that crowding), and nothing in 14. With O₂ or O₃ as the only co-reactant, all 12 processes of Co, Cu, Ni and W really gave oxides, but it gave the metal in 7. It was off by a mean 122 K (23% of the absolute temperature; +89 K with its sign) in 11 lowest reported temperatures of growth, most of all on the nitrides, against 79 K for guessing their median. In 11 temperatures of decomposition, many only bounds and none on Cu or Ni, it was off by 264 K (51%; +264 K), or 135 K (26%; +84 K) with graphite, against 66 K. Those figures count as 650 °C the 2 that didn't grow below that, and the 7 that didn't decompose (1 with graphite)."], "members": [{"member": "Mo(110)", "note": "The precursor's carbon has no sink in the model's main runs, so any that stays shuts the face, and limits the growth by assumption. A lack of deposition by the precursor alone, or a window's upper end, is therefore no sign that it's stable. In the other limit, if its carbon can also become graphite with no barrier, which may be too easy, the precursor alone first goes on depositing at 525 °C in rev-vdW-DF2. Only bare C atoms and chains become graphite, so any other fragments can jam the face, and delay that by over 100 K. Near or below the simulated amounts of CN*, DFT's layers rebuild the face or react, so their saturation is unsure, and a real face may go on reacting.", "rev-vdW-DF2": 0.0, "r²SCAN+rVV10": 0.0, "optB88-vdW": 0.0, "RPBE": 0.0}, {"member": "β-Mo₂N(001)", "note": "On a nitride the model has only some of the states through which a real cycle may run, and the metal has to lose its halogens and organic ligands before it joins the film. That can decide the outcome, so a lack of growth may be false. In rev-vdW-DF2 a deposit of another composition grows at 175 to 300 and 400 to 625 °C, which doesn't count as the film. At 175 °C the solids gain 1.0 N for each Mo. The precursor's carbon has no sink in the model's main runs, so any that stays shuts the face, and limits the growth by assumption. A lack of deposition by the precursor alone, or a window's upper end, is therefore no sign that it's stable. In the other limit, if its carbon can also become graphite with no barrier, which may be too easy, the precursor alone first goes on depositing at 300 °C in rev-vdW-DF2. Only bare C atoms and chains become graphite, so any other fragments can jam the face, and delay that by over 100 K. Near or below the simulated amounts of C* and N*, DFT's layers rebuild the face or react, so their saturation is unsure, and a real face may go on reacting.", "rev-vdW-DF2": 0.0, "r²SCAN+rVV10": 0.0, "optB88-vdW": 0.0, "RPBE": 0.0}], "agreement": {"margin": 25.0, "all methods but RPBE": {"on_each_member's_sign": {"agree": 0, "disagree": 0, "too_close_to_tell": 2}, "on_each_pair's_order": {"agree": 0, "disagree": 0, "too_close_to_tell": 1}}, "all methods": {"on_each_member's_sign": {"agree": 0, "disagree": 0, "too_close_to_tell": 2}, "on_each_pair's_order": {"agree": 0, "disagree": 0, "too_close_to_tell": 1}}, "r²SCAN+rVV10 against rev-vdW-DF2": {"on_each_member's_sign": {"agree": 0, "disagree": 0, "too_close_to_tell": 2}, "on_each_pair's_order": {"agree": 0, "disagree": 0, "too_close_to_tell": 1}, "mean_difference": 0.0, "mean_absolute_difference_as_percent_of_the_mean_size": null, "mean_absolute_difference_in_changes_between_members_as_percent_of_their_mean_size": null}, "optB88-vdW against rev-vdW-DF2": {"on_each_member's_sign": {"agree": 0, "disagree": 0, "too_close_to_tell": 2}, "on_each_pair's_order": {"agree": 0, "disagree": 0, "too_close_to_tell": 1}, "mean_difference": 0.0, "mean_absolute_difference_as_percent_of_the_mean_size": null, "mean_absolute_difference_in_changes_between_members_as_percent_of_their_mean_size": null}, "RPBE against rev-vdW-DF2": {"on_each_member's_sign": {"agree": 0, "disagree": 0, "too_close_to_tell": 2}, "on_each_pair's_order": {"agree": 0, "disagree": 0, "too_close_to_tell": 1}, "mean_difference": 0.0, "mean_absolute_difference_as_percent_of_the_mean_size": null, "mean_absolute_difference_in_changes_between_members_as_percent_of_their_mean_size": null}}}]}